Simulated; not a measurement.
{"material": "Cm ScAl₃N₄(010) [wurtzite (11-20)] on Cmcm Ta₃N₅(110)", "family": "junctions of semiconductors and insulators", "design": {"substrate": "Ta3N5", "film": "ScAl3N4", "fit": 1}, "method": "One abrupt interface between two stoichiometric slabs in vacuum, at 0 K, with the film strained to the substrate. Indices are on the axes of each space group's standard setting. Each crystal was relaxed beforehand in r²SCAN+rVV10 in VASP. The learned potential PET-MAD ranked its faces and endings, and with D3 chose the arrangement, and but for magnetic metals and some other magnets set the film's thinning and inner displacements and each slab's far face, which DFT holds as they are. r²SCAN+rVV10 in our DFT code (PAW, 480 eV, dipole correction) relaxed up to 6 Å on each side of the interface, and the same atoms of each slab alone, for up to three pairs of endings. The values are those of the pair with the highest work of separation less the cost of its two cuts, which is the potential's less what the bare slabs gain in DFT. Band edges are those of the unstrained bulk crystals in HSE06, plus any spin–orbit shift from r²SCAN in VASP, lined up by the atoms' potentials in each slab's middle, and followed to the interface along any field there.", "check_against_measurements": {"summary": "The valence offsets were compared with published measurements on 103 pairs, whatever face was measured, and the conduction offsets on 40, many of them derived from measured gaps. They were 0.91 and 0.93 eV off (root mean square). Half of the valence offsets were within 0.38 eV, but 19 missed by over 1 eV, and the worst by 3.9 eV. Sorted afterwards, those with a face that is said to be made neutral by a partly filled plane, or with a warning of a field, did no better than predicting no change, and those with a gap of over 6 eV were about 1.2 eV off. The work and the dipole are unchecked. About a fifth of the library was added after this comparison: most of its magnets, ordered alloys and semimetals, every crystal of over 24 atoms, and those with Pr, Nd or a noble gas.", "properties": {"valence offset": {"bar": "missed, with a mean error in a change of 0.92 eV, against a bar of 0.35 and 1.76 for predicting no change", "least_change_taken_as_resolved": "0.95 eV"}, "conduction offset": {"bar": "missed, with a mean error in a change of 0.70 eV, against a bar of 0.35 and 1.42 for predicting no change", "least_change_taken_as_resolved": "0.95 eV"}}}, "known_limit": "Our DFT code often warns that a k-mesh, which is shifted off Γ, lacks the crystal's symmetry. For 107 bulk crystals with that warning, the HSE06 gaps were within 0.1 eV of VASP's. Its effect on the slabs is untested.", "warnings": ["ScAl₃N₄ is a small ordered cell, which stands for a crystal whose mixed atoms are usually disordered. Its gap and band edges may differ from a random one's by a few tenths of an eV.", "Nothing tests how far the two crystals would react in time, or whether this interface could be grown. Other faces, endings or oxygen contents can give very different values."], "substrate": {"formula": "Ta3N5", "space_group": "Cmcm", "lattice_lengths_A": [3.874, 10.24, 10.272], "face": "(110)", "cells_in_the_ending": 1, "outer_planes_before_relaxing": "N₃, Ta₃ at 0.6 Å, N₂ at 0.9 Å, N₂ at 1.3 Å", "on_the_relaxed_bare_face": "each element's outermost atom lies at a depth of 0.0 Å for N and 0.5 Å for Ta", "hse06_gap_eV": 2.24, "r2scan_rvv10_gap_without_spin_orbit_coupling_eV": 1.58, "spin_orbit_coupling_included": true, "bare_ionisation_energy_eV": 6.24, "bare_electron_affinity_eV": 4.01}, "film": {"formula": "ScAl3N4", "space_group": "Cm", "lattice_lengths_A": [11.554, 3.202, 5.592], "face": "(010)", "cells_in_the_ending": 1, "outer_planes_before_relaxing": "ScAl₃N₄, ScAl₃N₄ at 1.6 Å", "on_the_relaxed_bare_face": "each element's outermost atom lies at a depth of 0.0 Å for Sc, 0.1 Å for N and 0.4 Å for Al", "note": "The lattice lengths are the unstrained crystal's, and the bare levels the strained film's.", "hse06_gap_eV": 5.04, "r2scan_rvv10_gap_without_spin_orbit_coupling_eV": 4.23, "spin_orbit_coupling_included": false, "bare_ionisation_energy_eV": 6.0, "bare_electron_affinity_eV": 0.96}, "fit": "1 cell of ScAl₃N₄(010) on 1 of Ta₃N₅(110), with [001] along [1-10], in 56.2 Å² and 208 atoms; the film is strained by +1.6% and −2.1% in the plane and +0.4% along its normal", "values": {"valence_offset_eV": -0.37, "conduction_offset_eV": 2.44, "work_of_separation_J_per_m2": 2.01, "shortest_distance_across_A": 1.98, "interface_dipole_eV": -0.61, "alignment": "straddling (type I), with the lower conduction edge in Ta₃N₅ and the higher valence edge in Ta₃N₅"}, "standard_errors": {}, "definitions": {"valence_offset_eV": "The film's valence edge less the substrate's.", "conduction_offset_eV": "The film's conduction edge less the substrate's.", "work_of_separation_J_per_m2": "The energy to part the interface into two relaxed slabs, with the film still strained.", "shortest_distance_across_A": "The shortest distance between an atom of the substrate and one of the film.", "interface_dipole_eV": "How far joining raises the film's levels against the substrate's, from where a common vacuum level puts them."}, "search": ["the learned potential PET-MAD, with D3's dispersion, relaxed 32 placings, and has a work of separation of 2.06 J/m² for this one", "Ta₃N₅ ends, before relaxing and in one cell of its face, in N₃, Ta₃ at 0.6 Å, N₂ at 0.9 Å, N₂ at 1.3 Å", "ScAl₃N₄ ends, before relaxing and in one cell of its face, in ScAl₃N₄, ScAl₃N₄ at 1.6 Å", "ScAl₃N₄'s indices are on its ordered cell's axes, and its (010) is the (11-20) face of its parent wurtzite"], "other_endings": [], "bonding": "shortest distance across 1.98 Å (Al–N, the film's atom first); contacts within 1.17 times their covalent radii and 0.7 Å of both atoms' shortest: Al–N 1.8 per nm² at 1.98 Å, N–Ta 3.6 per nm² at 1.99–2.09 Å, Sc–N 3.6 per nm² at 2.35–2.47 Å, Al–Ta 1.8 per nm² at 3.14 Å", "structure": {"cell_A": [[5.474, 0.0, 0.0], [0.0, 10.272, 0.0], [0.0, 0.0, 57.6]], "symbols": "N N N Ta Ta Ta N N N N Ta Ta Ta N N N N N N Ta Ta Ta N N N N Ta Ta Ta N N N N N N Ta Ta Ta N N N N Ta Ta Ta N N N N N N Ta Ta Ta N N N N Ta Ta Ta N N N N N N Ta Ta Ta N N N N Ta Ta Ta N N N N N N Ta Ta Ta N N N N Ta Ta Ta N N N N N N Ta Ta Ta N N N N Ta Ta Ta N N N Sc Al Al Al N N N N Sc Al Al Al N N N N Sc Al Al Al N N N N Sc Al Al Al N N N N Sc Al Al Al N N N N Sc Al Al Al N N N N Sc Al Al Al N N N N Sc Al Al Al N N N N Sc Al Al Al N N N N Sc Al Al Al N N N N Sc Al Al Al N N N N Sc Al Al Al N N N N", "substrate_atoms": 112, "positions_from_the_learned_potential_A": [[0.02, 9.51, 7.13], [0.02, 5.9, 7.13], [0.72, 2.57, 7.43], [0.86, 7.7, 7.67], [1.36, 4.5, 7.85], [1.37, 0.64, 7.85], [2.43, 9.01, 7.97], [2.42, 6.4, 7.97], [3.3, 1.21, 8.33], [3.3, 3.93, 8.33], [4.07, 5.76, 8.61], [4.07, 9.65, 8.61], [4.64, 2.57, 8.89], [5.16, 7.7, 9.16], [0.37, 0.75, 9.42], [0.37, 4.38, 9.42], [3.91, 9.51, 10.72], [3.91, 5.9, 10.72], [4.57, 2.57, 10.98], [4.96, 7.7, 11.18], [0.09, 4.53, 11.41], [0.09, 0.61, 11.41], [0.92, 9.05, 11.77], [0.92, 6.36, 11.76], [1.83, 1.22, 12.03], [1.83, 3.91, 12.03], [2.66, 5.75, 12.35], [2.66, 9.66, 12.35], [3.27, 2.57, 12.58], [3.65, 7.7, 12.72], [4.33, 0.76, 12.98], [4.33, 4.38, 12.98], [2.53, 9.52, 14.37], [2.53, 5.89, 14.37], [3.21, 2.57, 14.63], [3.6, 7.7, 14.77], [4.2, 4.52, 15.0], [4.2, 0.62, 15.0], [5.03, 9.05, 15.31], [5.03, 6.36, 15.31], [0.46, 1.22, 15.66], [0.46, 3.91, 15.66], [1.29, 5.75, 15.97], [1.29, 9.66, 15.97], [1.89, 2.57, 16.2], [2.28, 7.7, 16.34], [2.96, 0.76, 16.6], [2.96, 4.38, 16.6], [1.16, 9.52, 17.99], [1.16, 5.89, 17.99], [1.84, 2.57, 18.25], [2.23, 7.7, 18.39], [2.83, 4.52, 18.62], [2.83, 0.62, 18.62], [3.66, 9.05, 18.94], [3.66, 6.36, 18.94], [4.56, 1.22, 19.28], [4.56, 3.91, 19.28], [5.39, 5.75, 19.59], [5.39, 9.66, 19.59], [0.52, 2.57, 19.82], [0.91, 7.7, 19.97], [1.59, 0.76, 20.23], [1.59, 4.38, 20.23], [5.26, 9.52, 21.61], [5.26, 5.89, 21.61], [0.47, 2.57, 21.87], [0.86, 7.7, 22.02], [1.46, 4.52, 22.25], [1.46, 0.62, 22.25], [2.29, 9.05, 22.56], [2.29, 6.36, 22.56], [3.19, 1.22, 22.9], [3.19, 3.91, 22.9], [4.02, 5.75, 23.22], [4.02, 9.66, 23.22], [4.63, 2.57, 23.45], [5.01, 7.7, 23.59], [0.22, 0.76, 23.85], [0.22, 4.38, 23.85], [3.89, 9.52, 25.24], [3.89, 5.89, 25.24], [4.58, 2.57, 25.5], [4.96, 7.7, 25.64], [0.09, 4.52, 25.87], [0.09, 0.62, 25.87], [0.92, 9.05, 26.18], [0.92, 6.36, 26.19], [1.82, 1.21, 26.49], [1.82, 3.92, 26.49], [2.66, 5.79, 26.85], [2.65, 9.62, 26.87], [3.23, 2.56, 26.95], [3.64, 7.72, 27.28], [4.31, 0.73, 27.46], [4.3, 4.39, 27.43], [2.44, 9.48, 28.9], [2.51, 5.92, 28.88], [3.16, 2.57, 28.97], [3.43, 7.7, 29.39], [4.22, 4.58, 29.43], [4.19, 0.64, 29.48], [4.85, 9.12, 30.13], [4.98, 6.38, 29.78], [0.43, 1.27, 30.07], [0.49, 3.9, 29.93], [1.24, 5.71, 30.53], [1.29, 9.73, 30.6], [2.0, 2.6, 30.42], [1.9, 7.71, 30.95], [2.88, 0.85, 31.06], [3.03, 4.26, 31.15], [1.62, 4.43, 50.47], [3.36, 6.77, 49.9], [1.91, 9.4, 50.02], [3.3, 1.73, 49.97], [3.53, 5.01, 50.21], [1.76, 7.6, 50.09], [3.45, 10.26, 50.38], [1.69, 2.49, 50.1], [4.47, 9.54, 48.78], [0.8, 1.8, 48.64], [4.42, 4.36, 48.7], [0.77, 6.93, 48.63], [0.94, 10.15, 48.65], [4.44, 2.39, 48.62], [0.69, 5.06, 48.77], [4.44, 7.45, 48.58], [1.67, 4.37, 47.11], [3.56, 6.86, 47.0], [1.75, 9.5, 47.04], [3.52, 1.8, 47.0], [3.65, 4.95, 47.05], [1.73, 7.52, 47.03], [3.48, 10.19, 47.1], [1.69, 2.29, 47.01], [4.44, 9.49, 45.45], [0.83, 1.72, 45.44], [4.48, 4.35, 45.45], [0.81, 6.93, 45.44], [0.93, 10.07, 45.45], [4.48, 2.38, 45.44], [0.72, 5.06, 45.45], [4.44, 7.4, 45.44], [1.7, 4.35, 43.84], [3.57, 6.85, 43.84], [1.74, 9.49, 43.84], [3.55, 1.79, 43.84], [3.66, 4.94, 43.84], [1.74, 7.52, 43.84], [3.45, 10.2, 43.84], [1.7, 2.27, 43.84], [4.44, 9.49, 42.23], [0.83, 1.72, 42.23], [4.48, 4.35, 42.23], [0.81, 6.93, 42.23], [0.93, 10.07, 42.23], [4.48, 2.38, 42.23], [0.72, 5.06, 42.23], [4.44, 7.4, 42.23], [1.7, 4.35, 40.62], [3.57, 6.85, 40.62], [1.74, 9.49, 40.62], [3.55, 1.79, 40.62], [3.66, 4.94, 40.62], [1.74, 7.52, 40.62], [3.45, 10.2, 40.62], [1.7, 2.27, 40.62], [4.44, 9.49, 39.02], [0.83, 1.72, 39.02], [4.48, 4.35, 39.02], [0.81, 6.93, 39.02], [0.93, 10.07, 39.02], [4.48, 2.38, 39.02], [0.72, 5.06, 39.02], [4.44, 7.4, 39.02], [1.68, 4.38, 37.36], [3.56, 6.85, 37.44], [1.74, 9.49, 37.41], [3.55, 1.79, 37.44], [3.65, 4.95, 37.41], [1.72, 7.51, 37.43], [3.47, 10.18, 37.37], [1.72, 2.3, 37.46], [4.43, 9.48, 35.71], [0.83, 1.77, 35.9], [4.44, 4.37, 35.78], [0.77, 6.93, 35.85], [0.9, 10.13, 35.83], [4.49, 2.41, 35.89], [0.71, 5.05, 35.69], [4.43, 7.41, 35.89], [1.58, 4.4, 33.98], [3.54, 6.91, 34.28], [1.75, 9.52, 34.27], [3.59, 1.87, 34.27], [3.55, 5.0, 34.19], [1.74, 7.6, 34.31], [3.43, 0.02, 34.12], [1.77, 2.32, 34.31], [4.17, 9.55, 32.36], [0.67, 1.57, 33.05], [4.36, 4.37, 32.61], [0.7, 7.26, 32.8], [0.82, 10.03, 32.64], [4.7, 2.6, 32.95], [0.57, 5.4, 32.39], [4.44, 7.71, 32.93]], "relaxed_positions_A": [[0.02, 9.51, 7.13], [0.02, 5.9, 7.13], [0.72, 2.57, 7.43], [0.86, 7.7, 7.67], [1.36, 4.5, 7.85], [1.37, 0.64, 7.85], [2.43, 9.01, 7.97], [2.42, 6.4, 7.97], [3.3, 1.21, 8.33], [3.3, 3.93, 8.33], [4.07, 5.76, 8.61], [4.07, 9.65, 8.61], [4.64, 2.57, 8.89], [5.16, 7.7, 9.16], [0.37, 0.75, 9.42], [0.37, 4.38, 9.42], [3.91, 9.51, 10.72], [3.91, 5.9, 10.72], [4.57, 2.57, 10.98], [4.96, 7.7, 11.18], [0.09, 4.53, 11.41], [0.09, 0.61, 11.41], [0.92, 9.05, 11.77], [0.92, 6.36, 11.76], [1.83, 1.22, 12.03], [1.83, 3.91, 12.03], [2.66, 5.75, 12.35], [2.66, 9.66, 12.35], [3.27, 2.57, 12.58], [3.65, 7.7, 12.72], [4.33, 0.76, 12.98], [4.33, 4.38, 12.98], [2.53, 9.52, 14.37], [2.53, 5.89, 14.37], [3.21, 2.57, 14.63], [3.6, 7.7, 14.77], [4.2, 4.52, 15.0], [4.2, 0.62, 15.0], [5.03, 9.05, 15.31], [5.03, 6.36, 15.31], [0.46, 1.22, 15.66], [0.46, 3.91, 15.66], [1.29, 5.75, 15.97], [1.29, 9.66, 15.97], [1.89, 2.57, 16.2], [2.28, 7.7, 16.34], [2.96, 0.76, 16.6], [2.96, 4.38, 16.6], [1.16, 9.52, 17.99], [1.16, 5.89, 17.99], [1.84, 2.57, 18.25], [2.23, 7.7, 18.39], [2.83, 4.52, 18.62], [2.83, 0.62, 18.62], [3.66, 9.05, 18.94], [3.66, 6.36, 18.94], [4.56, 1.22, 19.28], [4.56, 3.91, 19.28], [5.39, 5.75, 19.59], [5.39, 9.66, 19.59], [0.52, 2.57, 19.82], [0.91, 7.7, 19.97], [1.59, 0.76, 20.23], [1.59, 4.38, 20.23], [5.26, 9.52, 21.61], [5.26, 5.89, 21.61], [0.47, 2.57, 21.87], [0.86, 7.7, 22.02], [1.46, 4.52, 22.25], [1.46, 0.62, 22.25], [2.29, 9.05, 22.56], [2.29, 6.36, 22.56], [3.19, 1.22, 22.9], [3.19, 3.91, 22.9], [4.02, 5.75, 23.22], [4.02, 9.66, 23.22], [4.63, 2.57, 23.45], [5.01, 7.7, 23.59], [0.22, 0.76, 23.85], [0.22, 4.38, 23.85], [3.89, 9.52, 25.24], [3.89, 5.89, 25.24], [4.58, 2.57, 25.5], [4.96, 7.7, 25.64], [0.09, 4.52, 25.87], [0.09, 0.62, 25.87], [0.92, 9.05, 26.19], [0.92, 6.36, 26.19], [1.82, 1.21, 26.5], [1.82, 3.93, 26.5], [2.66, 5.79, 26.86], [2.66, 9.61, 26.88], [3.22, 2.56, 26.95], [3.64, 7.71, 27.26], [4.31, 0.73, 27.46], [4.3, 4.4, 27.43], [2.46, 9.5, 28.91], [2.52, 5.91, 28.9], [3.2, 2.59, 28.96], [3.42, 7.69, 29.41], [4.2, 4.59, 29.44], [4.2, 0.62, 29.48], [4.86, 9.11, 30.16], [4.98, 6.4, 29.82], [0.46, 1.27, 30.02], [0.49, 3.92, 29.93], [1.2, 5.68, 30.52], [1.28, 9.73, 30.62], [2.04, 2.58, 30.42], [1.98, 7.74, 30.97], [2.9, 0.89, 31.07], [3.06, 4.24, 31.16], [1.65, 4.41, 50.5], [3.4, 6.75, 49.93], [1.95, 9.38, 50.06], [3.33, 1.71, 50.01], [3.56, 4.99, 50.24], [1.8, 7.58, 50.13], [3.48, 10.24, 50.42], [1.72, 2.48, 50.13], [4.5, 9.52, 48.82], [0.83, 1.78, 48.67], [4.46, 4.34, 48.73], [0.81, 6.92, 48.67], [0.97, 10.13, 48.68], [4.48, 2.37, 48.66], [0.72, 5.05, 48.8], [4.48, 7.44, 48.62], [1.71, 4.35, 47.14], [3.59, 6.84, 47.03], [1.79, 9.48, 47.07], [3.56, 1.78, 47.04], [3.68, 4.93, 47.08], [1.76, 7.5, 47.06], [3.51, 10.17, 47.14], [1.72, 2.27, 47.05], [4.47, 9.47, 45.48], [0.87, 1.7, 45.48], [4.51, 4.34, 45.48], [0.84, 6.91, 45.48], [0.96, 10.05, 45.48], [4.51, 2.36, 45.48], [0.75, 5.04, 45.48], [4.47, 7.39, 45.48], [1.73, 4.33, 43.87], [3.6, 6.83, 43.87], [1.77, 9.47, 43.87], [3.58, 1.78, 43.87], [3.7, 4.92, 43.87], [1.77, 7.5, 43.87], [3.49, 10.18, 43.87], [1.74, 2.25, 43.87], [4.47, 9.47, 42.26], [0.87, 1.7, 42.26], [4.51, 4.34, 42.26], [0.84, 6.91, 42.26], [0.96, 10.05, 42.26], [4.51, 2.36, 42.26], [0.75, 5.04, 42.26], [4.47, 7.39, 42.26], [1.73, 4.33, 40.66], [3.6, 6.83, 40.66], [1.77, 9.47, 40.66], [3.58, 1.78, 40.66], [3.7, 4.92, 40.66], [1.77, 7.5, 40.66], [3.49, 10.18, 40.66], [1.74, 2.25, 40.66], [4.47, 9.47, 39.05], [0.87, 1.7, 39.05], [4.51, 4.34, 39.05], [0.84, 6.91, 39.05], [0.96, 10.05, 39.05], [4.51, 2.36, 39.05], [0.75, 5.04, 39.05], [4.47, 7.39, 39.05], [1.71, 4.37, 37.39], [3.59, 6.84, 37.48], [1.78, 9.46, 37.44], [3.58, 1.78, 37.47], [3.68, 4.93, 37.44], [1.76, 7.48, 37.45], [3.51, 10.16, 37.4], [1.76, 2.29, 37.49], [4.46, 9.48, 35.73], [0.87, 1.75, 35.93], [4.47, 4.35, 35.81], [0.81, 6.92, 35.87], [0.94, 10.12, 35.85], [4.53, 2.39, 35.92], [0.74, 5.04, 35.7], [4.46, 7.4, 35.93], [1.6, 4.38, 33.99], [3.58, 6.89, 34.33], [1.78, 9.51, 34.29], [3.63, 1.86, 34.29], [3.57, 4.99, 34.22], [1.79, 7.59, 34.34], [3.47, 0.01, 34.13], [1.81, 2.31, 34.33], [4.17, 9.48, 32.37], [0.71, 1.55, 33.08], [4.38, 4.37, 32.63], [0.75, 7.24, 32.83], [0.84, 10.02, 32.64], [4.79, 2.62, 32.98], [0.6, 5.4, 32.39], [4.5, 7.68, 32.99]], "largest_force_eV_per_A": 0.063}, "run_times": ["structure search with the learned potential PET-MAD and D3 (208 atoms): 1,052 s on 16 vCPUs (AMD EPYC).", "r²SCAN+rVV10 potentials and edges of a bulk crystal in our DFT code, 2 runs (8 to 16 atoms): 4 to 6 s each on 16 vCPUs (AMD EPYC).", "HSE06 band edges of a bulk crystal in our DFT code, 2 runs (8 to 16 atoms): 8 to 13 s each on 16 vCPUs (AMD EPYC).", "r²SCAN+rVV10 relaxation of a slab in our DFT code, 3 runs (96 to 208 atoms): 44 to 632 s each on 16 vCPUs (AMD EPYC).", "r²SCAN+rVV10 single point of a slab in our DFT code, 3 runs (96 to 208 atoms): 37 to 260 s each on 16 vCPUs (AMD EPYC, Intel Xeon)."]}